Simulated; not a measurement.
{"formula": "Ba12Zn6Al", "space_group": "Im-3", "property": "magnetic ground state among collinear orders", "method": {"name": "r²SCAN", "program": "dft", "known_error": "On metals with no moment on V to Ni or in an f shell in our tests, it told rightly whether a magnet has a net moment or is an antiferromagnet in 4 of 7, gave moments to 7 of 18 that have no magnetic order, and made weak magnets' moments several times too large. Its competing phases and elements may have used any of our builds. Put on one zero, their energies agreed within 0.13 meV per atom in nine of ten, but about one magnetic run in fifty ended in another state."}, "notes": ["The moments are spins alone, and a site's is that within a sphere whose radius is about 0.4 of its atom's shortest bond.", "r²SCAN can give a metal moments that are too large, or that the real one lacks, and can choose the wrong order."], "caution": "Some of these results are doubtful; see the notes after them.", "values": {"magnetic_order": "ferromagnetic", "kind_of_order_is_decided_in_this_method": false, "net_moment_μB_per_formula_unit": 0.98, "magnetisation_T": 0.014, "site_moments_μB": {"Al": 0.04}, "spin_polarisation_at_fermi_level_percent": -12}, "structure": {"cell": {"a": 11.725}, "sites": [["Ba", "24g", 0, 0.186, 0.2944], ["Zn", "12e", 0.1077, 0, 0.5], ["Al", "2a", 0, 0, 0]], "relaxed_in": "r²SCAN", "starting_structure": "a guess, made by putting other elements into a known structure and scaling its cell"}, "ground_state": {"method": "r²SCAN", "program": "dft", "energy_above_hull_meV_per_atom": 57}, "notes_on_the_results": {"notes": ["By their coarse meshes of k-points, the list's energies can be several meV off.", "The polarisation is averaged over about 0.1 eV, and is negative since it favours the minority spin.", "The magnetic order is undecided, since the lowest states are too close to rank with confidence. One of them has a net moment of 2.8 μB per formula unit, and the values are for another.", "This is the lowest state found from seven collinear starts. The list's distances and energies, per Ba or Al atom, are from rougher runs with fewer k-points, on the structure relaxed from parallel spins. With the two compared states relaxed and with the full k-points, the best other state lies 30 meV per Ba or Al atom higher."]}}